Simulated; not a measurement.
{"title": "F dissolved in Nb₂N, between its sites and at its vacancies", "series": ["F in conducting nitrides, at vacancies", "F in conducting nitrides, between the sites", "Light impurities in Nb₂N, at N vacancies", "Light impurities in Nb₂N, at Nb vacancies", "Light impurities in Nb₂N, between the sites"], "method": "Plane-wave PAW DFT in VASP 6.6.1, in a neutral periodic cell of the ideal crystal, of fixed size, with no spin–orbit coupling. The supercells have no spin, though PBEsol tested the guest's main structures for a moment. The learned potentials PET-OMat-S 1.0 and PET-MAD-S 1.6 proposed structures and shaped the optimiser's steps, and give none of the values. r²SCAN relaxed them with quicker settings: a coarse 2×2×2 k-mesh, a smearing of 0.2 eV, a cutoff of 400 eV, and softer PAW datasets, some with fewer semicore shells. Those also gave the guest's force constants, by central differences with the host held still. Its final energies are single points at 500 eV, with the recommended or harder datasets, on a 5×5×5 mesh in the coarse mesh's density (Harris's energy), extrapolated from a smearing of 0.1 eV to none. For those each structure was given any symmetry that it had within 0.1 Å, and stretched to those datasets' lattice, which was relaxed at 800 eV. r²SCAN+rVV10, PBEsol and RPBE gave single points at those structures on the coarse mesh, stretched to each one's own lattice (for r²SCAN+rVV10 only to first order, by the pressure), and take r²SCAN's correction for the mesh and its force constants. Each relaxed its own gases and elements.", "search": "Each potential relaxed the guest from starts all over the crystal and within 2.8 Å of each vacancy, and shook the lowest forms. Forms with a neighbour of another element in the vacancy, and the guest at that neighbour's site, were also sought. r²SCAN screened the unlike low ones by single points, and relaxed the likeliest. A lower form can be missed, and the guest meets no other defect or guest. Twenty random cases were searched again, harder and from another seed but with the same potentials. They gave no lower interstitial, and one trap that was 0.04 eV lower. ", "definitions": "A solution energy is that of putting one guest atom in the crystal, in the lowest form found, and is positive where that costs energy. It's static unless it has the zero-point energies, of the guest and the gas alone. At a vacancy the guest may take the empty site or lie beside it, and the removed atom joins its own pure element (N₂ gas; body-centred cubic Nb), so those energies are lower in a crystal that is poor in that element, and the sites are not for one equilibrium. A binding energy is that gained when an interstitial guest meets a vacancy that is already there. A solubility is the guests per host atom in equilibrium with 1 bar of each named gas, for an ideal gas and guests that don't meet. Above about −2 it only says how far the guest's activity must fall for the solution to be dilute, and any compound that the guest forms with the host would cap it. Values at a temperature count the guest's own harmonic vibrations and its equivalent places, but not the host's vibrations, expansion, melting or changes of phase, which can be worth a decade or two. A relaxation volume is the defect's swelling of the crystal at a fixed shape: the rise in the cell's pressure times its volume, over the bulk modulus for an even scaling of the perfect crystal. A free crystal's can differ much where the crystal is anisotropic or its atoms shift under pressure, and a small one even in sign. The strain energy is roughly what the even swelling would release, and hasn't been taken off.", "known_errors": "We found no sound measurement for this sort of guest and host, so these values are unchecked. In tests, a still finer mesh moved solution and binding energies by up to 0.07 eV (6%) in eight cases, harder datasets at 600 eV by up to 0.04 eV (1%) in six, and a self-consistent density moved five solution energies by up to 0.03 eV (1%). Seventeen metals' vacancies were within 3% of a second program's. The fine mesh's own correction can be 0.6 eV (20 to 60%), so the other methods, which borrow it, aren't wholly independent. The cell's size wasn't tested. Relaxation volumes come from the coarse mesh, and were up to 12% off for five interstitials, and probably about 20% for copper's vacancy, though one doubtful test gave 50%.", "host": {"name": "Nb₂N", "structure": "ε-Fe₂N type, a hexagonal metal with half its octahedral holes filled", "space_group": "P-31m (162)", "r²SCAN lattice constants, Å": [5.302, 5.302, 4.974], "r²SCAN bulk modulus, under a uniform stretch with no relaxation, GPa": 272, "supercell": "108 sites, about 12 Å or more from their images", "formation energy, eV per atom": {"r²SCAN": -1.06, "r²SCAN+rVV10": -1.11, "PBEsol": -1.08, "RPBE": -0.82}, "r²SCAN mean Bader charges, e": {"Nb": 0.87, "N": -1.75}}, "forms": {"as an interstitial": {"solution energy, eV": {"from F₂ gas": {"static": {"r²SCAN": -0.87, "r²SCAN+rVV10": -0.95, "PBEsol": -0.4, "RPBE": -0.03}, "with zero-point energies": {"r²SCAN": -0.81, "r²SCAN+rVV10": -0.89, "PBEsol": -0.34, "RPBE": 0.02}}, "from HF, leaving H₂": {"static": {"r²SCAN": 1.95, "r²SCAN+rVV10": 1.87, "PBEsol": 2.4, "RPBE": 2.66}, "with zero-point energies": {"r²SCAN": 1.93, "r²SCAN+rVV10": 1.84, "PBEsol": 2.37, "RPBE": 2.64}}}, "agreement": "r²SCAN, r²SCAN+rVV10, PBEsol and RPBE put the static solution energy from F₂ gas from -0.95 to -0.03 eV, a spread of 106% of r²SCAN's value.", "log₁₀ of the solubility in this form": {"under F₂": {"100 °C": {"r²SCAN": 6.4, "r²SCAN+rVV10": 7.5, "PBEsol": 0.1, "RPBE": -5.0}, "400 °C": {"r²SCAN": 1.4, "r²SCAN+rVV10": 2.0, "PBEsol": -2.0, "RPBE": -4.9}, "800 °C": {"r²SCAN": -0.8, "r²SCAN+rVV10": -0.4, "PBEsol": -2.9, "RPBE": -4.7}}, "under HF and H₂": {"100 °C": {"r²SCAN": -31.0, "r²SCAN+rVV10": -29.9, "PBEsol": -37.0, "RPBE": -40.7}, "400 °C": {"r²SCAN": -19.5, "r²SCAN+rVV10": -18.9, "PBEsol": -22.7, "RPBE": -24.8}, "800 °C": {"r²SCAN": -14.0, "r²SCAN+rVV10": -13.6, "PBEsol": -16.0, "RPBE": -17.3}}}, "r²SCAN's lowest form": {"form": "The guest lies 1.57 Å from the nearest site, which is one of Nb.", "guest's nearest atoms' distances, Å": {"Nb": [2.06, 2.08, 2.15, 2.15], "N": [2.29, 2.5, 2.5]}, "guest's Bader charge, e": -0.83, "guest's Bader volume, Å³": 7.8, "quanta of the guest's vibrations, meV": [47, 53, 78], "relaxation volume, Å³": 8.3, "strain energy of the fixed cell, eV": 0.04, "atoms around the guest (x y z from it, Å)": "Nb 1.86 0.00 -0.89; Nb -0.39 0.00 2.05; Nb -1.28 -1.62 -0.62; Nb -1.28 1.62 -0.62; N -2.19 0.00 0.67; N 0.55 1.54 -1.89; N 0.55 -1.54 -1.89; Nb -0.32 0.00 -3.16; Nb 2.33 -1.53 1.85; Nb 2.33 1.53 1.85; N 3.30 0.00 0.65; Nb 1.44 3.06 -0.62; Nb 1.44 -3.06 -0.62"}, "other low forms": [{"static energy over that form, eV": {"r²SCAN": 0.31, "r²SCAN+rVV10": 0.3, "PBEsol": 0.45, "RPBE": 0.33}, "in r²SCAN": {"form": "The guest lies 2.18 Å from the nearest site, which is one of Nb.", "guest's nearest atoms' distances, Å": {"Nb": [2.37, 2.37, 2.37, 2.37, 2.37, 2.37], "N": [2.56, 2.56, 3.03, 3.03, 3.03, 3.03, 3.03, 3.03]}, "guest's Bader charge, e": -0.9, "guest's Bader volume, Å³": 8.9, "quanta of the guest's vibrations, meV": [17, 17, 43], "relaxation volume, Å³": 5.4, "strain energy of the fixed cell, eV": 0.02, "atoms around the guest (x y z from it, Å)": "Nb 0.95 -1.64 1.43; Nb -1.89 0.00 1.43; Nb -0.95 -1.64 -1.43; Nb 0.95 1.64 1.43; Nb 1.89 0.00 -1.43; Nb -0.95 1.64 -1.43; N 0.00 0.00 -2.56; N 0.00 0.00 2.56; N 2.62 1.51 0.00; N 0.00 3.03 0.00; N 0.00 -3.03 0.00; N -2.62 -1.51 0.00; N 2.62 -1.51 0.00; N -2.62 1.51 0.00"}}, {"static energy over that form, eV": {"r²SCAN": 0.23, "r²SCAN+rVV10": 0.21, "PBEsol": 0.11, "RPBE": 0.17}, "in r²SCAN": {"form": "The guest lies 2.17 Å from the nearest site, which is one of Nb.", "guest's nearest atoms' distances, Å": {"Nb": [2.3, 2.3, 2.3, 2.3, 2.3, 2.3], "N": [2.55, 2.55]}, "guest's Bader charge, e": -0.89, "guest's Bader volume, Å³": 8.2, "quanta of the guest's vibrations, meV": [26, 26, 45], "relaxation volume, Å³": 5.9, "strain energy of the fixed cell, eV": 0.02, "atoms around the guest (x y z from it, Å)": "Nb 0.93 1.61 -1.35; Nb -0.93 -1.61 1.35; Nb 1.86 0.00 1.35; Nb -0.93 1.61 1.35; Nb -1.86 0.00 -1.35; Nb 0.93 -1.61 -1.35; N 0.00 0.00 -2.55; N 0.00 0.00 2.55; N 2.63 1.52 0.00; N 0.00 -3.04 0.00; N -2.63 1.52 0.00"}}]}, "at the N vacancy": {"site": "N has 2 kinds of site, and its lowest vacancy found is on the Wyckoff site 2d with or without the guest.", "lone vacancy's formation energy, eV": {"r²SCAN": 3.68, "r²SCAN+rVV10": 3.85, "PBEsol": 3.82, "RPBE": 2.94}, "solution energy, with the making of the vacancy, eV": {"from F₂ gas": {"static": {"r²SCAN": 1.84, "r²SCAN+rVV10": 1.93, "PBEsol": 2.34, "RPBE": 1.92}, "with zero-point energies": {"r²SCAN": 1.86, "r²SCAN+rVV10": 1.94, "PBEsol": 2.36, "RPBE": 1.94}}, "from HF, leaving H₂": {"static": {"r²SCAN": 4.67, "r²SCAN+rVV10": 4.75, "PBEsol": 5.14, "RPBE": 4.62}, "with zero-point energies": {"r²SCAN": 4.6, "r²SCAN+rVV10": 4.68, "PBEsol": 5.07, "RPBE": 4.56}}}, "binding energy, eV": {"static": {"r²SCAN": 0.97, "r²SCAN+rVV10": 0.98, "PBEsol": 1.08, "RPBE": 0.99}, "with zero-point energies": {"r²SCAN": 1.01, "r²SCAN+rVV10": 1.02, "PBEsol": 1.12, "RPBE": 1.02}}, "agreement": "r²SCAN, r²SCAN+rVV10, PBEsol and RPBE put the static binding energy from 0.97 to 1.08 eV, a spread of 11% of r²SCAN's value.", "log₁₀ of the vacancies per host atom that would trap half of the guests": {"100 °C": {"r²SCAN": -14.1, "r²SCAN+rVV10": -14.2, "PBEsol": -15.5, "RPBE": -14.3}, "400 °C": {"r²SCAN": -8.2, "r²SCAN+rVV10": -8.2, "PBEsol": -8.9, "RPBE": -8.3}, "800 °C": {"r²SCAN": -5.4, "r²SCAN+rVV10": -5.4, "PBEsol": -5.8, "RPBE": -5.4}}, "in r²SCAN": {"form": "The guest is on a site of N, 0.0 Å from its centre.", "guest's nearest atoms' distances, Å": {"Nb": [2.3, 2.3, 2.3, 2.3, 2.3, 2.3]}, "guest's Bader charge, e": -0.89, "guest's Bader volume, Å³": 8.5, "quanta of the guest's vibrations, meV": [32, 32, 35], "relaxation volume, Å³": 4.4, "strain energy of the fixed cell, eV": 0.01, "atoms around the guest (x y z from it, Å)": "Nb 0.95 1.64 1.31; Nb -0.95 1.64 -1.31; Nb 1.90 0.00 -1.31; Nb 0.95 -1.64 1.31; Nb -1.90 0.00 1.31; Nb -0.95 -1.64 -1.31; N -2.67 1.54 0.00; N 2.67 1.54 0.00; N 0.00 -3.09 0.00"}}, "at the Nb vacancy": {"lone vacancy's formation energy, eV": {"r²SCAN": 2.91, "r²SCAN+rVV10": 3.1, "PBEsol": 3.19, "RPBE": 2.65}, "solution energy, with the making of the vacancy, eV": {"from F₂ gas": {"static": {"r²SCAN": -0.3, "r²SCAN+rVV10": -0.25, "PBEsol": 0.26, "RPBE": 0.17}, "with zero-point energies": {"r²SCAN": -0.27, "r²SCAN+rVV10": -0.22, "PBEsol": 0.29, "RPBE": 0.21}}, "from HF, leaving H₂": {"static": {"r²SCAN": 2.52, "r²SCAN+rVV10": 2.57, "PBEsol": 3.06, "RPBE": 2.87}, "with zero-point energies": {"r²SCAN": 2.47, "r²SCAN+rVV10": 2.52, "PBEsol": 3.01, "RPBE": 2.82}}}, "binding energy, eV": {"static": {"r²SCAN": 2.35, "r²SCAN+rVV10": 2.4, "PBEsol": 2.53, "RPBE": 2.45}, "with zero-point energies": {"r²SCAN": 2.37, "r²SCAN+rVV10": 2.42, "PBEsol": 2.55, "RPBE": 2.47}}, "agreement": "r²SCAN, r²SCAN+rVV10, PBEsol and RPBE put the static binding energy from 2.35 to 2.53 eV, a spread of 8% of r²SCAN's value.", "log₁₀ of the vacancies per host atom that would trap half of the guests": {"100 °C": {"r²SCAN": -32.4, "r²SCAN+rVV10": -33.1, "PBEsol": -34.8, "RPBE": -33.8}, "400 °C": {"r²SCAN": -18.2, "r²SCAN+rVV10": -18.6, "PBEsol": -19.5, "RPBE": -18.9}, "800 °C": {"r²SCAN": -11.6, "r²SCAN+rVV10": -11.8, "PBEsol": -12.3, "RPBE": -12.0}}, "in r²SCAN": {"form": "The guest lies 1.24 Å from the nearest site, which is one of Nb. Site with no atom of its own within 0.7 Å: Nb (1.2 Å from the guest).", "guest's nearest atoms' distances, Å": {"Nb": [2.12, 2.25, 2.25], "N": [2.52, 2.54, 2.54]}, "guest's Bader charge, e": -0.79, "guest's Bader volume, Å³": 9.8, "quanta of the guest's vibrations, meV": [32, 36, 56], "relaxation volume, Å³": -1.4, "strain energy of the fixed cell, eV": 0.0, "atoms around the guest (x y z from it, Å)": "Nb 0.36 -0.62 1.99; Nb 2.09 -0.52 -0.65; Nb -0.60 -2.07 -0.65; N 1.22 -2.12 0.62; N -1.49 -0.65 -1.95; N 1.31 0.96 -1.95; N -1.43 2.48 0.65; Nb -2.31 0.94 1.84; Nb 0.34 2.47 1.84; Nb 0.34 -0.58 -3.11; Nb 2.14 2.48 -0.64; Nb -3.21 -0.61 -0.64"}}}, "run_times": ["a perfect crystal, relaxed in r²SCAN in VASP, 3 runs (1 to 9 atoms): 56 to 1,319 s each on 32 vCPUs (AMD EPYC, Intel Xeon).", "a perfect crystal, relaxed in PBEsol in VASP, 2 runs (1 to 9 atoms): 43 to 867 s each on 32 vCPUs (AMD EPYC).", "a perfect crystal, relaxed in RPBE in VASP, 2 runs (1 to 9 atoms): 41 to 990 s each on 32 vCPUs (AMD EPYC).", "a perfect crystal, relaxed in r²SCAN+rVV10 in VASP, 2 runs (1 to 9 atoms): 102 to 2,214 s each on 32 vCPUs (AMD EPYC, Intel Xeon).", "a reference gas, relaxed in r²SCAN in VASP, with its vibrations, 4 runs (2 atoms): 197 to 355 s each on 16 vCPUs (AMD EPYC, Intel Xeon).", "a reference gas, relaxed in PBEsol in VASP, with its vibrations, 4 runs (2 atoms): 131 to 195 s each on 16 vCPUs (AMD EPYC, Intel Xeon).", "a reference gas, relaxed in RPBE in VASP, with its vibrations, 4 runs (2 atoms): 90 to 185 s each on 16 vCPUs (AMD EPYC).", "a reference gas, relaxed in r²SCAN+rVV10 in VASP, with its vibrations, 4 runs (2 atoms): 550 to 1,448 s each on 16 vCPUs (AMD EPYC).", "single points in r²SCAN and r²SCAN+rVV10 in VASP, with Bader charges by critic2, and r²SCAN's levels on the fine mesh, 11 runs (107 to 109 atoms): 4,594 to 8,628 s each on 32 vCPUs (AMD EPYC, Intel Xeon).", "a PBEsol single point in VASP, on the coarse mesh, 11 runs (107 to 109 atoms): 628 to 1,605 s each on 16 vCPUs (AMD EPYC, Intel Xeon).", "a RPBE single point in VASP, on the coarse mesh, 11 runs (107 to 109 atoms): 891 to 1,727 s each on 16 vCPUs (AMD EPYC, Intel Xeon).", "a search for forms and paths with the learned potential PET-OMat-S 1.0, which only proposes structures (109 atoms): 939 s on 8 vCPUs (AMD EPYC).", "a search for forms and paths with the learned potential PET-MAD-S 1.6, which only proposes structures (109 atoms): 973 s on 8 vCPUs (Intel Xeon).", "the choice of the next runs, with any further paths from the learned potential PET-OMat-S 1.0, 15 runs: 1 to 78 s each on 4 vCPUs (AMD EPYC, Intel Xeon).", "a r²SCAN single point in VASP, to screen a proposed structure, 70 runs (107 to 109 atoms): 526 to 1,421 s each on 16 vCPUs (AMD EPYC, Intel Xeon).", "a r²SCAN relaxation in VASP, with the guest's force constants, 10 runs (108 to 109 atoms): 1,988 to 10,715 s each on 32 vCPUs (AMD EPYC, Intel Xeon).", "a r²SCAN search for a saddle in VASP, with the guest's force constants and a descent to its ends, 5 runs (109 atoms): 2,519 to 3,156 s each on 32 vCPUs (AMD EPYC, Intel Xeon).", "a r²SCAN search for a saddle in VASP, from an elastic band, with the guest's force constants and a descent to its ends, 3 runs (109 atoms): 16,177 to 25,833 s each on 32 vCPUs (AMD EPYC).", "PBEsol single points in VASP, with and without spin, 4 runs (108 to 109 atoms): 1,855 to 2,361 s each on 16 vCPUs (Intel Xeon).", "a search for single sites' forms with the learned potential PET-MAD-S 1.6, which only proposes structures, 2 runs (107 atoms): 662 to 933 s each on 4 vCPUs (AMD EPYC).", "a search for single sites' forms with the learned potential PET-OMat-S 1.0, which only proposes structures, 2 runs (107 atoms): 535 to 771 s each on 4 vCPUs (AMD EPYC).", "a r²SCAN relaxation in VASP, 2 runs (107 atoms): 1,210 to 2,294 s each on 32 vCPUs (AMD EPYC, Intel Xeon).", "a search for the guest's forms at a vacancy with the learned potential PET-OMat-S 1.0, which only proposes structures, 4 runs (108 atoms): 205 to 304 s each on 8 vCPUs (AMD EPYC).", "a search for the guest's forms at a vacancy with the learned potential PET-MAD-S 1.6, which only proposes structures, 2 runs (108 atoms): 149 to 263 s each on 8 vCPUs (AMD EPYC, Intel Xeon)."]}